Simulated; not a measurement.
{"series": "Adsorption of AlEt3 on bixbyite Y₂O₃(111)", "what_changes": "how the surface is ended", "about": "These values are gathered from the members' own records, and the series may have further members that aren't given here. A pair of members is compared in the methods that have both. The methods disagree on it if two put it in opposite orders, each by more than any stated margin, and it's otherwise too close to tell if one is within that margin. Signs are counted likewise. A percentage is null where the mean size is within the margin. Agreement between methods doesn't show that they're right.", "quantities": [{"quantity": "adsorption energy, in eV", "methods_and_checks": ["Plane-wave PAW DFT, with one adsorbate in a periodic slab's cell. A learned potential proposed the poses, r²SCAN+rVV10 relaxed the best, and the other functionals took its lowest structure, which they relaxed again on metals and left as it was elsewhere, so another form may be lower in them. Each value is for the lowest structure found in which the adsorbate stays whole, counted from the clean slab and the free adsorbate, and is negative for binding. A member that reacted in every start, or in effect in its lowest structure, is missing. Reactions weren't searched for and no barrier was calculated, so a member with no remark on a lower product may be only metastable too. Members can also differ in their cell, as each one's coverage shows, and unlike surfaces in their slab's thickness and in how fully they're ended."], "members": [{"member": "bare bixbyite Y₂O₃(111)", "note": "0.5 per nm²; Al bonded to the surface's O at 1.80 Å; counted from the monomer, though its vapour can be largely dimers; its class is unchecked against measurements", "r²SCAN+rVV10": -3.31, "rev-vdW-DF2": -2.85, "RPBE-D3": -2.81, "HSE06-D3": -3.53, "ωB97M-V": -3.36}, {"member": "fluorinated bixbyite Y₂O₃(111), with 3.1 bridging F per nm²", "note": "0.5 per nm²; Al bonded to the surface's O at 1.81 Å; counted from the monomer, though its vapour can be largely dimers; its class is unchecked against measurements", "r²SCAN+rVV10": -2.73, "rev-vdW-DF2": -2.27, "RPBE-D3": -2.16, "HSE06-D3": -2.9, "ωB97M-V": -2.76}, {"member": "hydroxylated bixbyite Y₂O₃(111), with 3.1 bridging OH per nm²", "note": "0.5 per nm²; Al bonded to the surface's O at 1.80 Å; counted from the monomer, though its vapour can be largely dimers; its class is unchecked against measurements", "r²SCAN+rVV10": -2.91, "rev-vdW-DF2": -2.45, "RPBE-D3": -2.45, "HSE06-D3": -3.12, "ωB97M-V": -2.94}], "agreement": {"margin": 0.05, "all methods": {"on_each_member's_sign": {"agree": 3, "disagree": 0}, "on_each_pair's_order": {"agree": 3, "disagree": 0}}, "rev-vdW-DF2 against r²SCAN+rVV10": {"on_each_member's_sign": {"agree": 3, "disagree": 0}, "on_each_pair's_order": {"agree": 3, "disagree": 0}, "mean_difference": 0.46, "mean_absolute_difference_as_percent_of_the_mean_size": 15.4, "mean_absolute_difference_in_changes_between_members_as_percent_of_their_mean_size": 0.0}, "RPBE-D3 against r²SCAN+rVV10": {"on_each_member's_sign": {"agree": 3, "disagree": 0}, "on_each_pair's_order": {"agree": 3, "disagree": 0}, "mean_difference": 0.51, "mean_absolute_difference_as_percent_of_the_mean_size": 17.1, "mean_absolute_difference_in_changes_between_members_as_percent_of_their_mean_size": 19.0}, "HSE06-D3 against r²SCAN+rVV10": {"on_each_member's_sign": {"agree": 3, "disagree": 0}, "on_each_pair's_order": {"agree": 3, "disagree": 0}, "mean_difference": -0.2, "mean_absolute_difference_as_percent_of_the_mean_size": 6.7, "mean_absolute_difference_in_changes_between_members_as_percent_of_their_mean_size": 8.6}, "ωB97M-V against r²SCAN+rVV10": {"on_each_member's_sign": {"agree": 3, "disagree": 0}, "on_each_pair's_order": {"agree": 3, "disagree": 0}, "mean_difference": -0.0367, "mean_absolute_difference_as_percent_of_the_mean_size": 1.2, "mean_absolute_difference_in_changes_between_members_as_percent_of_their_mean_size": 3.4}}}]}